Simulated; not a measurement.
{"title": "Ordered monolayers of R–SH (R = 1H,1H,2H,2H-perfluorodecyl) on bare tetragonal W₂N(001), of the β-Mo₂N type, with an N-rich top layer", "method": "Plane-wave PAW DFT in VASP 6.6.1, at 0 K with no vibrations. rev-vdW-DF2 relaxed the structures, and r²SCAN+rVV10, optB88-vdW and BEEF-vdW are single points on those. The three vdW-DFs use VASP's recommended PAW datasets at 500 eV, and r²SCAN+rVV10 harder ones at 600 eV. The single points have real-space projectors, a dipole correction and on a metal a finer mesh of k-points than the relaxations. Smearing is Gaussian, of 0.15 eV on a metal and otherwise 0.03, and energies are extrapolated to none. At each density, rigid molecules with extended chains were packed from random starts, the learned potential PET-MAD-S with D3 relaxed and varied the best of those, and DFT relaxed the lowest few. The free molecule is the lowest of up to four conformers, with its chain extended.", "known_errors": "This kind of calculation missed our marks against measured monolayers, each of which was compared at its measured density, or else at the one with the lowest energy per molecule. For 33 layers the change of work function was off by 0.5 to 0.6 eV (69 to 87%, by the functional), mostly too negative, which is about as poor as guessing one value. Only 8 of those were measured from a clean face, and there rev-vdW-DF2 was off by 0.4 eV (56%). The tilts of 22 were off by 23° (109%), mostly too large. The thicknesses of 13 were off by 18%, and the densities of 18 by 19%, both mostly too small. The energies are unchecked. A second, harder search of 55 random layers found a packing over 0.1 eV lower for 3 of them, by up to 0.3 eV (16%). It moved their changes of work function, which depend strongly on the packing, by about 0.14 eV (12%) on average, and by up to 1.6 eV. Finer k-points moved 16 layers' energies by at most 0.02 eV (0.3% on average). The layer is a perfect crystal with at most three molecules in its cell, on a flat face. So small a cell can space the heads unevenly, which overstates a layer's crowding. A real layer has disordered chains, domains and pinholes, and may rebuild the face, as thiolates do on Cu, Ag and Au by binding adatoms. The search started from the stated form of the head, with acidic protons free to move, so another form may be lower. No barrier to forming the layer, or to its falling apart, was calculated. The energies leave out the entropy that a gas loses on binding, and any solvent, so they don't by themselves say which density forms. ", "face": {"name": "bare tetragonal W₂N(001), of the β-Mo₂N type, with an N-rich top layer", "made": "The slab was cut from the bulk crystal, with 4 atomic layers. The lowest 2 are held at the bulk's places. A wide search with a learned potential then found this form, in which the second layer's N have moved up into the top one. In rev-vdW-DF2, in our DFT code and a larger cell, it's 2.9 eV per nm² lower than the relaxed cut. It keeps the lattice constants of r²SCAN+rVV10, and was relaxed again in each layer's own cell.", "caveat": "This ordered crystal is a model of the cubic phase, whose N atoms are disordered. In r²SCAN+rVV10 this slab can have weak magnetic moments, which may be an artefact of the functional. The values here are with no spin. A layer may bind the face as it was cut so much more strongly as to undo this form, which the search didn't try."}, "molecule": {"formula": "C₁₀H₅F₁₇S", "smiles": "SCCC(F)(F)C(F)(F)C(F)(F)C(F)(F)C(F)(F)C(F)(F)C(F)(F)C(F)(F)F", "R": "1H,1H,2H,2H-perfluorodecyl"}, "equation": "R–SH → RS* + ½ H₂", "notation": "* marks what is on the face, and a negative energy is downhill from the clean face and the gas. A tilt is from the face's normal, and the thickness runs from the clean face's highest atom to each molecule's highest, both other than H, and is averaged over the cell's molecules. The change of work function is that of the vacuum level over the face, against that under the slab.", "layers": [{"molecules_per_nm²": 3.64, "area_per_molecule_Å²": 27.5, "molecules_in_the_cell": 2, "k_points": "5×7", "energy_of_the_equation_per_molecule_eV": {"rev-vdW-DF2": -2.42, "r²SCAN+rVV10": -2.74, "optB88-vdW": -2.91, "BEEF-vdW": -2.27}, "energy_per_area_in_rev-vdW-DF2_eV_per_nm²": -8.8, "change_of_work_function_eV": {"rev-vdW-DF2": 1.03, "r²SCAN+rVV10": 1.24, "optB88-vdW": 1.08, "BEEF-vdW": 1.17}, "work_function_of_the_clean_slab_eV": {"rev-vdW-DF2": 4.02, "r²SCAN+rVV10": 3.65, "optB88-vdW": 4.02, "BEEF-vdW": 3.97}, "tilt_of_each_tail_degrees": [29, 24], "thickness_Å": 14.0, "gauche_bonds_within_the_cell's_tails": 0, "each_molecule's_bonds_to_the_face_Å": ["S–W 2.57, S–W 2.59", "S–W 2.54, S–W 2.68"], "packings_relaxed_with_the_potential": 80, "DFT's_other_packings_above_it_eV_per_molecule": [0.0, 0.1]}, {"molecules_per_nm²": 2.73, "area_per_molecule_Å²": 36.6, "molecules_in_the_cell": 1, "k_points": "7×7", "energy_of_the_equation_per_molecule_eV": {"rev-vdW-DF2": -2.51, "r²SCAN+rVV10": -2.77, "optB88-vdW": -2.96, "BEEF-vdW": -2.37}, "energy_per_area_in_rev-vdW-DF2_eV_per_nm²": -6.9, "change_of_work_function_eV": {"rev-vdW-DF2": 0.46, "r²SCAN+rVV10": 0.62, "optB88-vdW": 0.49, "BEEF-vdW": 0.55}, "work_function_of_the_clean_slab_eV": {"rev-vdW-DF2": 4.03, "r²SCAN+rVV10": 3.65, "optB88-vdW": 4.02, "BEEF-vdW": 3.98}, "tilt_of_each_tail_degrees": [48], "thickness_Å": 11.8, "gauche_bonds_within_the_cell's_tails": 0, "each_molecule's_bonds_to_the_face_Å": ["S–W 2.57, S–W 2.63"], "packings_relaxed_with_the_potential": 57, "DFT's_other_packings_above_it_eV_per_molecule": [0.07, 0.09]}, {"molecules_per_nm²": 2.18, "area_per_molecule_Å²": 45.8, "molecules_in_the_cell": 2, "k_points": "4×4", "energy_of_the_equation_per_molecule_eV": {"rev-vdW-DF2": -2.46, "r²SCAN+rVV10": -2.84, "optB88-vdW": -2.91, "BEEF-vdW": -2.2}, "energy_per_area_in_rev-vdW-DF2_eV_per_nm²": -5.4, "change_of_work_function_eV": {"rev-vdW-DF2": 0.37, "r²SCAN+rVV10": 0.51, "optB88-vdW": 0.42, "BEEF-vdW": 0.46}, "work_function_of_the_clean_slab_eV": {"rev-vdW-DF2": 4.01, "r²SCAN+rVV10": 3.65, "optB88-vdW": 4.01, "BEEF-vdW": 3.96}, "tilt_of_each_tail_degrees": [59, 58], "thickness_Å": 9.8, "gauche_bonds_within_the_cell's_tails": 0, "each_molecule's_bonds_to_the_face_Å": ["S–W 2.45, F–W 2.63", "S–W 2.58, S–W 2.60"], "packings_relaxed_with_the_potential": 80, "DFT's_other_packings_above_it_eV_per_molecule": [0.05, 0.12]}], "between_the_densities": {"molecules_per_nm²_with_the_lowest_energy_per_molecule": {"rev-vdW-DF2": 2.73, "r²SCAN+rVV10": 2.18, "optB88-vdW": 2.73, "BEEF-vdW": 2.73}, "one_density_is_within_0.05_eV_of_the_lowest_in_every_method": false, "energy_of_each_added_molecule_eV": {"from 2.18 to 2.73 per nm²": {"rev-vdW-DF2": -2.7, "r²SCAN+rVV10": -2.5, "optB88-vdW": -3.2, "BEEF-vdW": -3.0}, "from 2.73 to 3.64 per nm²": {"rev-vdW-DF2": -2.2, "r²SCAN+rVV10": -2.6, "optB88-vdW": -2.7, "BEEF-vdW": -1.9}}, "note": "An added molecule's energy is a small difference between two layers, which magnifies their errors several times."}, "structure_of_one_layer": {"molecules_per_nm²": 3.64, "cell_Å": [[-3.026, 9.077, 0.0], [-6.051, 0.0, 0.0], [0.0, 0.0, 42.0]], "atoms_Å": ["W -6.05 3.03 1.00 held", "N -1.51 1.51 1.14 held", "W 0.00 0.00 1.29 held", "W -4.54 1.51 2.96 held", "N -3.03 0.00 3.10 held", "W -7.56 7.56 3.25 held", "W -6.09 -0.02 5.05", "W -3.02 6.02 5.16", "W -7.56 7.77 7.08", "W -4.53 7.36 7.05", "N -3.12 3.03 7.25", "N -2.83 6.06 7.23", "W -3.03 -0.00 1.00 held", "N -7.56 7.56 1.14 held", "W -6.05 6.05 1.29 held", "W -4.54 7.56 2.96 held", "N -3.03 6.05 3.10 held", "W -4.54 4.54 3.25 held", "W -6.08 6.04 5.07", "W -6.00 3.02 5.18", "W -4.53 4.69 7.10", "W -7.55 4.41 7.01", "N -6.22 -0.01 7.09", "N -5.94 3.02 7.35", "W -3.03 6.05 1.00 held", "N -4.54 4.54 1.14 held", "W -3.03 3.03 1.29 held", "W -1.51 4.54 2.96 held", "N -6.05 3.03 3.10 held", "W -1.51 1.51 3.25 held", "W -3.05 3.02 5.12", "W -3.02 -0.02 5.16", "W -1.50 1.65 7.01", "W -4.54 1.37 7.06", "N -6.22 6.06 7.12", "N -5.85 9.07 7.22", "S -4.45 0.08 9.28", "C -6.07 0.14 10.10", "C -6.09 1.21 11.19", "C -7.48 1.33 11.80", "F -8.13 0.11 11.76", "F -8.26 2.22 11.09", "C -7.43 1.78 13.29", "F -6.72 2.95 13.34", "F -6.72 0.82 13.96", "C -8.81 1.98 14.02", "F -9.39 3.13 13.56", "F -9.64 0.94 13.73", "C -8.65 2.07 15.58", "F -7.72 3.03 15.85", "F -8.19 0.87 16.04", "C -9.97 2.37 16.38", "F -10.45 3.60 16.01", "F -10.89 1.42 16.05", "C -9.78 2.36 17.94", "F -9.45 1.10 18.34", "F -8.75 3.21 18.25", "C -11.04 2.81 18.75", "F -12.13 2.11 18.33", "F -11.25 4.14 18.55", "C -10.91 2.60 20.30", "F -9.79 3.18 20.78", "F -11.99 3.17 20.89", "F -10.90 1.29 20.62", "H -6.24 -0.86 10.54", "H -6.86 0.32 9.36", "H -5.81 2.20 10.78", "H -5.36 0.96 11.98", "S -4.38 5.92 9.32", "C -5.95 5.83 10.28", "C -5.63 5.98 11.78", "C -6.88 6.28 12.58", "F -7.85 5.32 12.35", "F -7.43 7.49 12.18", "C -6.62 6.38 14.12", "F -5.75 7.42 14.32", "F -6.00 5.23 14.54", "C -7.89 6.60 15.01", "F -8.53 7.73 14.59", "F -8.72 5.53 14.81", "C -7.63 6.74 16.56", "F -6.74 7.74 16.76", "F -7.10 5.57 17.02", "C -8.94 7.05 17.39", "F -9.37 8.30 17.06", "F -9.90 6.15 17.04", "C -8.75 7.01 18.95", "F -8.49 5.73 19.34", "F -7.69 7.80 19.28", "C -10.01 7.51 19.74", "F -11.12 6.89 19.27", "F -10.14 8.86 19.57", "C -9.95 7.25 21.29", "F -8.80 7.72 21.82", "F -11.00 7.88 21.86", "F -10.05 5.93 21.56", "H -6.44 4.87 10.08", "H -6.61 6.64 9.95", "H -4.92 6.81 11.95", "H -5.16 5.06 12.18"]}, "run_times": ["rev-vdW-DF2 relaxation of a molecule in VASP, with the learned potential PET-MAD-S choosing the steps, 2 runs (33 atoms): 560 to 885 s each on 32 vCPUs (AMD EPYC).", "single points of a molecule in VASP, in rev-vdW-DF2, optB88-vdW, BEEF-vdW (33 atoms): 979 s on 32 vCPUs (AMD EPYC).", "single points of a molecule in VASP, in r²SCAN+rVV10 (33 atoms): 434 s on 32 vCPUs (AMD EPYC).", "rev-vdW-DF2 relaxation of a molecule in VASP, with the learned potential PET-MAD-S choosing the steps (2 atoms): 160 s on 8 vCPUs (AMD EPYC).", "single points of a molecule in VASP, in rev-vdW-DF2, optB88-vdW, BEEF-vdW (2 atoms): 206 s on 8 vCPUs (AMD EPYC).", "single points of a molecule in VASP, in r²SCAN+rVV10 (2 atoms): 183 s on 8 vCPUs (AMD EPYC).", "search over packings with the learned potential PET-MAD-S and D3, 2 runs (100 to 124 atoms): 526 to 841 s each on 32 vCPUs (AMD EPYC, Intel Xeon).", "rev-vdW-DF2 relaxation in VASP, with the learned potential PET-MAD-S choosing the steps, 11 runs (56 to 124 atoms): 2,250 to 34,516 s each on 32 vCPUs (AMD EPYC, Intel Xeon).", "rev-vdW-DF2 relaxation in VASP, with the learned potential PET-MAD-S choosing the steps, 4 runs (24 to 36 atoms): 2,153 to 8,643 s each on 16 vCPUs (AMD EPYC).", "single points in VASP, in rev-vdW-DF2, optB88-vdW, BEEF-vdW, 6 runs (56 to 124 atoms): 2,537 to 11,358 s each on 32 vCPUs (AMD EPYC, Intel Xeon).", "single points in VASP, in r²SCAN+rVV10, 6 runs (24 to 124 atoms): 2,401 to 13,037 s each on 32 vCPUs (AMD EPYC, Intel Xeon).", "single points in VASP, in rev-vdW-DF2, with spin, 3 runs (56 to 124 atoms): 1,597 to 3,242 s each on 32 vCPUs (AMD EPYC, Intel Xeon).", "single points in VASP, in rev-vdW-DF2, optB88-vdW, BEEF-vdW, 2 runs (24 to 36 atoms): 2,429 to 5,066 s each on 16 vCPUs (AMD EPYC, Intel Xeon).", "search over packings with the learned potential PET-MAD-S and D3 (56 atoms): 440 s on 16 vCPUs (AMD EPYC).", "rev-vdW-DF2 relaxation in VASP, with ASE's BFGS choosing the steps, 2 runs (60 to 124 atoms): 3,374 to 21,924 s each on 32 vCPUs (AMD EPYC)."]}